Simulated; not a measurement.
{"material": "Fm-3m Rh(110) on Pmc2₁ InGaN₂(100) [wurtzite (11-20)]", "family": "metals on semiconductors and insulators", "design": {"substrate": "InGaN2", "film": "Rh", "fit": 1}, "method": "One abrupt interface between two stoichiometric slabs in vacuum, at 0 K, with the film strained to the substrate. Indices are on the axes of each space group's standard setting. Each crystal was relaxed beforehand in r²SCAN+rVV10 in VASP. The learned potential PET-MAD ranked its faces and endings, and with D3 chose the arrangement, and but for magnetic metals and some other magnets set the film's thinning and inner displacements and each slab's far face, which DFT holds as they are. r²SCAN+rVV10 in our DFT code (PAW, 480 eV, dipole correction) relaxed up to 6 Å on each side of the interface, and the same atoms of each slab alone, for up to three pairs of endings. The values are those of the pair with the highest work of separation less the cost of its two cuts, which is the potential's less what the bare slabs gain in DFT. Band edges are those of the unstrained bulk crystals in HSE06, plus any spin–orbit shift from r²SCAN in VASP, lined up by the atoms' potentials in each slab's middle, and followed to the interface along any field there.", "check_against_measurements": {"summary": "The barriers were compared with published measurements on 249 pairs, whatever face was measured and with a pair's two barriers related by its measured gap, and were 0.45 eV off for electrons and 0.53 for holes (root mean square), with the largest misses on wide gaps. Their differences between two substrates under one metal beat predicting none, though for electrons only narrowly without the gaps of over 5 eV, but those between two metals on one substrate didn't: they were 0.44 eV off against 0.38, though 70% of those measured at 0.2 eV or more had the right sign. The works were compared with those of 62 pairs, mostly from liquid drops on ceramics or glass and then raised by 28% (the median by which the solid metals' calculated surface energies exceed their liquids' measured surface tensions), and were 0.76 J/m² too high on average, most of all on nitrides, SiC and diamond, and their differences were worse than predicting none (1.04 against 0.54 J/m²). The dipole is unchecked. Where two metals' barriers were calculated to differ by 0.65 eV or more, the measured difference was typically a third of that, so a ranking of metals is the calculation's, and may not hold in real contacts. The 25 electron barriers that were calculated at 0.6 eV or less, with 1.5 eV or more for holes, were 0.5 eV too low on average. About a fifth of the library was added after this comparison: most of its magnets, ordered alloys and semimetals, every crystal of over 24 atoms, and those with Pr, Nd or a noble gas. Eleven electron barriers with those metals, seven of them Cr's, were then 0.77 eV off, or 0.43 without Cr on BN, which was 2.2 eV too low. Three more were stopped unfinished.", "properties": {"electron barrier": {"bar": "missed, with an error in a change of substrate of 0.63 eV, against a bar of 0.40 and 1.31 for predicting no change", "least_change_taken_as_resolved": "0.65 eV"}, "hole barrier": {"bar": "missed, with an error in a change of substrate of 0.80 eV, against a bar of 0.40 and 1.71 for predicting no change", "least_change_taken_as_resolved": "0.8 eV"}}, "failed": {"a barrier's change between two metals on one substrate": "an error of 0.44 eV, against a bar of 0.40 and 0.38 for predicting no change", "work of separation": "an error in a change of 1.04 J/m², against a bar of 0.45 and 0.54 for predicting no change"}}, "known_limit": "Against measurements of liquid metals on crystals with a gap, this method's works of separation did worse than predicting no change. They are those of ideal, clean faces, and can be many times the measured ones, above all on diamond, SiC and nitrides.", "warnings": ["Under this face, InGaN₂'s ordered cell has planes with unlike shares of In and Ga, where a random alloy's are alike. So its bare levels and the values belong to this ordering and ending, and needn't be the alloy's.", "InGaN₂ is a small ordered cell, which stands for a crystal whose mixed atoms are usually disordered. Its gap and band edges may differ from a random one's by a few tenths of an eV.", "Nothing tests how far the two crystals would react in time, or whether this interface could be grown. Other faces, endings or oxygen contents can give very different values."], "caution": "Some of these results are doubtful; see the notes after them.", "substrate": {"formula": "InGaN2", "space_group": "Pmc2_1", "lattice_lengths_A": [3.341, 5.848, 5.45], "face": "(100)", "cells_in_the_ending": 1, "outer_planes_before_relaxing": "In₂N₂, Ga₂N₂ at 1.7 Å", "on_the_relaxed_bare_face": "each element's outermost atom lies at a depth of 0.0 Å for N, 0.1 Å for In and 1.6 Å for Ga", "hse06_gap_eV": 1.59, "r2scan_rvv10_gap_without_spin_orbit_coupling_eV": 0.82, "spin_orbit_coupling_included": true, "bare_ionisation_energy_eV": 5.53, "bare_electron_affinity_eV": 3.94}, "film": {"formula": "Rh", "space_group": "Fm-3m", "lattice_lengths_A": [3.795, 3.795, 3.795], "face": "(110)", "cells_in_the_ending": 1, "outer_planes_before_relaxing": "Rh, Rh at 1.3 Å, Rh at 2.7 Å", "note": "The lattice lengths are the unstrained crystal's, and the bare levels the strained film's.", "bare_work_function_eV": 4.52}, "fit": "6 cells of Rh(110) on 2 of InGaN₂(100), with [1-10] along [001], in 63.7 Å² and 166 atoms; the film is strained by +2.8% and +1.6% in the plane and −1.0% along its normal", "values": {"electron_barrier_eV": 0.07, "hole_barrier_eV": 1.53, "work_of_separation_J_per_m2": 2.8, "shortest_distance_across_A": 1.96, "interface_dipole_eV": 0.52}, "standard_errors": {"electron_barrier_eV": 0.2, "hole_barrier_eV": 0.2, "interface_dipole_eV": 0.2}, "definitions": {"electron_barrier_eV": "The substrate's conduction edge less the Fermi level.", "hole_barrier_eV": "The Fermi level less the substrate's valence edge.", "work_of_separation_J_per_m2": "The energy to part the interface into two relaxed slabs, with the film still strained.", "shortest_distance_across_A": "The shortest distance between an atom of the substrate and one of the film.", "interface_dipole_eV": "How far joining raises the film's levels against the substrate's, from where a common vacuum level puts them.", "standard_errors": "Rough allowances for tied endings, a field in a slab, charge in r²SCAN's bands or a semimetal's gap on the k-mesh. They aren't statistical, and leave out the method's own error."}, "search": ["the learned potential PET-MAD, with D3's dispersion, relaxed 32 placings of 2 pairs of endings, and has a work of separation of 2.73 J/m² for this one", "InGaN₂ ends, before relaxing and in one cell of its face, in In₂N₂, Ga₂N₂ at 1.7 Å", "InGaN₂'s indices are on its ordered cell's axes, and its (100) is the (11-20) face of its parent wurtzite"], "other_endings": ["in the same DFT with InGaN₂ ending in Ga₂N₂, In₂N₂ at 1.7 Å, which ranks 0.29 J/m² behind: electron barrier 0.03 eV, hole barrier 1.57 eV, dipole −0.62 eV and work of separation 2.51 J/m², with a bare ionisation energy of 6.71 eV for InGaN₂ and Rh–N nearest across (its joined cell's furthest atom, of Ga, moved 0.23 Å; less sure, for charge in r²SCAN's own bands)"], "bonding": "shortest distance across 1.96 Å (Rh–N, the film's atom first); contacts within 1.17 times their covalent radii and 0.7 Å of both atoms' shortest: Rh–N 9.4 per nm² at 1.96–2.12 Å, Rh–In 12.6 per nm² at 2.52–3.04 Å", "structure": {"cell_A": [[5.45, 0.0, 0.0], [0.0, 11.697, 0.0], [0.0, 0.0, 48.0]], "symbols": "Ga Ga N N In In N N Ga Ga N N In In N N Ga Ga N N In In N N Ga Ga N N In In N N Ga Ga N N In In N N Ga Ga N N In In N N Ga Ga N N In In N N Ga Ga N N In In N N Ga Ga N N In In N N Ga Ga N N In In N N Ga Ga N N In In N N Ga Ga N N In In N N Ga Ga N N In In N N Ga Ga N N In In N N Rh Rh Rh Rh Rh Rh Rh Rh Rh Rh Rh Rh Rh Rh Rh Rh Rh Rh Rh Rh Rh Rh Rh Rh Rh Rh Rh Rh Rh Rh Rh Rh Rh Rh Rh Rh Rh Rh Rh Rh Rh Rh Rh Rh Rh Rh Rh Rh Rh Rh Rh Rh Rh Rh", "substrate_atoms": 112, "positions_from_the_learned_potential_A": [[2.82, 3.64, 7.33], [0.09, 2.21, 7.33], [4.62, 3.78, 7.0], [1.89, 2.07, 7.01], [5.43, 4.88, 8.64], [2.7, 0.97, 8.64], [2.15, 4.76, 8.75], [4.87, 1.09, 8.75], [2.74, 3.85, 10.42], [0.01, 2.0, 10.42], [4.68, 3.78, 10.37], [1.96, 2.07, 10.37], [0.0, 4.84, 12.05], [2.73, 1.01, 12.05], [2.17, 4.77, 12.05], [4.9, 1.08, 12.05], [2.73, 3.86, 13.72], [0.01, 1.99, 13.72], [4.68, 3.76, 13.72], [1.95, 2.09, 13.72], [0.0, 4.84, 15.4], [2.73, 1.01, 15.4], [2.17, 4.77, 15.4], [4.9, 1.08, 15.4], [2.73, 3.86, 17.07], [0.01, 1.99, 17.07], [4.68, 3.76, 17.07], [1.95, 2.09, 17.07], [0.0, 4.84, 18.74], [2.73, 1.01, 18.74], [2.17, 4.77, 18.74], [4.9, 1.08, 18.74], [2.73, 3.86, 20.41], [0.01, 1.99, 20.41], [4.68, 3.76, 20.41], [1.95, 2.09, 20.41], [0.0, 4.84, 22.08], [2.73, 1.01, 22.08], [2.17, 4.77, 22.08], [4.9, 1.08, 22.08], [2.73, 3.86, 23.75], [0.01, 1.99, 23.75], [4.68, 3.76, 23.75], [1.95, 2.09, 23.75], [0.01, 4.85, 25.38], [2.71, 1.0, 25.46], [2.16, 4.78, 25.36], [4.88, 1.1, 25.47], [2.73, 3.89, 26.98], [5.42, 2.08, 27.09], [4.65, 3.85, 27.06], [1.92, 2.12, 27.09], [5.42, 4.98, 28.77], [2.51, 1.72, 29.07], [2.12, 4.72, 28.61], [4.86, 1.66, 28.99], [2.82, 9.48, 7.33], [0.09, 8.06, 7.33], [4.62, 9.63, 7.0], [1.89, 7.91, 7.01], [5.43, 10.72, 8.64], [2.7, 6.82, 8.64], [2.15, 10.61, 8.75], [4.87, 6.94, 8.75], [2.74, 9.7, 10.42], [0.01, 7.85, 10.42], [4.68, 9.63, 10.37], [1.96, 7.92, 10.37], [0.0, 10.69, 12.05], [2.73, 6.86, 12.05], [2.17, 10.62, 12.05], [4.9, 6.93, 12.05], [2.73, 9.71, 13.72], [0.01, 7.84, 13.72], [4.68, 9.61, 13.72], [1.95, 7.93, 13.72], [0.0, 10.69, 15.4], [2.73, 6.86, 15.4], [2.17, 10.62, 15.4], [4.9, 6.93, 15.4], [2.73, 9.71, 17.07], [0.01, 7.84, 17.07], [4.68, 9.61, 17.07], [1.95, 7.93, 17.07], [0.0, 10.69, 18.74], [2.73, 6.86, 18.74], [2.17, 10.62, 18.74], [4.9, 6.93, 18.74], [2.73, 9.71, 20.41], [0.01, 7.84, 20.41], [4.68, 9.61, 20.41], [1.95, 7.93, 20.41], [0.0, 10.69, 22.08], [2.73, 6.86, 22.08], [2.17, 10.62, 22.08], [4.9, 6.93, 22.08], [2.73, 9.71, 23.75], [0.01, 7.84, 23.75], [4.68, 9.61, 23.75], [1.95, 7.93, 23.75], [5.43, 10.7, 25.46], [2.74, 6.84, 25.38], [2.16, 10.6, 25.47], [4.88, 6.91, 25.35], [2.7, 9.61, 27.09], [0.0, 7.81, 26.97], [4.64, 9.57, 27.08], [1.93, 7.85, 27.05], [5.23, 9.97, 29.06], [2.7, 6.73, 28.76], [2.13, 10.02, 28.99], [4.85, 6.99, 28.61], [4.88, 0.01, 41.0], [0.79, 9.76, 39.83], [2.16, 0.01, 38.48], [0.79, 9.76, 37.13], [4.88, 0.01, 35.84], [0.8, 9.73, 34.55], [4.87, 0.06, 33.18], [0.66, 9.8, 32.0], [4.88, 0.34, 30.46], [4.88, 7.81, 41.0], [0.79, 5.86, 39.83], [2.16, 7.81, 38.48], [0.79, 5.86, 37.13], [4.88, 7.81, 35.84], [0.79, 5.86, 34.49], [4.87, 7.75, 33.13], [0.79, 5.86, 31.8], [4.91, 7.81, 30.52], [4.88, 3.91, 41.0], [0.79, 1.96, 39.83], [2.16, 3.91, 38.48], [0.79, 1.96, 37.13], [4.88, 3.91, 35.84], [0.79, 1.99, 34.53], [4.87, 3.93, 33.06], [0.91, 1.92, 31.96], [4.88, 3.1, 30.33], [2.16, 0.01, 41.0], [3.52, 9.76, 39.83], [4.88, 0.01, 38.48], [3.51, 9.76, 37.13], [2.15, 0.01, 35.84], [3.51, 9.73, 34.54], [2.15, 11.66, 33.18], [3.63, 9.79, 31.97], [2.16, 11.34, 30.45], [2.16, 7.81, 41.0], [3.52, 5.86, 39.83], [4.88, 7.81, 38.48], [3.51, 5.86, 37.13], [2.15, 7.81, 35.84], [3.51, 5.86, 34.49], [2.15, 7.79, 33.07], [3.51, 5.86, 31.8], [2.14, 8.58, 30.36], [2.16, 3.91, 41.0], [3.52, 1.96, 39.83], [4.88, 3.91, 38.48], [3.51, 1.96, 37.13], [2.15, 3.91, 35.84], [3.52, 1.99, 34.54], [2.14, 3.97, 33.13], [3.39, 1.92, 31.99], [2.19, 3.9, 30.52]], "relaxed_positions_A": [[2.82, 3.64, 7.33], [0.09, 2.21, 7.33], [4.62, 3.78, 7.0], [1.89, 2.07, 7.01], [5.43, 4.88, 8.64], [2.7, 0.97, 8.64], [2.15, 4.76, 8.75], [4.87, 1.09, 8.75], [2.74, 3.85, 10.42], [0.01, 2.0, 10.42], [4.68, 3.78, 10.37], [1.96, 2.07, 10.37], [0.0, 4.84, 12.05], [2.73, 1.01, 12.05], [2.17, 4.77, 12.05], [4.9, 1.08, 12.05], [2.73, 3.86, 13.72], [0.01, 1.99, 13.72], [4.68, 3.76, 13.72], [1.95, 2.09, 13.72], [0.0, 4.84, 15.4], [2.73, 1.01, 15.4], [2.17, 4.77, 15.4], [4.9, 1.08, 15.4], [2.73, 3.86, 17.07], [0.01, 1.99, 17.07], [4.68, 3.76, 17.07], [1.95, 2.09, 17.07], [0.0, 4.84, 18.74], [2.73, 1.01, 18.74], [2.17, 4.77, 18.74], [4.9, 1.08, 18.74], [2.73, 3.86, 20.41], [0.01, 1.99, 20.41], [4.68, 3.76, 20.41], [1.95, 2.09, 20.41], [0.0, 4.84, 22.08], [2.73, 1.01, 22.08], [2.17, 4.77, 22.08], [4.9, 1.08, 22.08], [2.73, 3.86, 23.75], [0.01, 1.99, 23.75], [4.68, 3.76, 23.75], [1.95, 2.09, 23.75], [0.02, 4.85, 25.38], [2.71, 1.0, 25.47], [2.17, 4.79, 25.35], [4.89, 1.1, 25.46], [2.75, 3.9, 26.98], [5.44, 2.1, 27.09], [4.67, 3.85, 27.05], [1.93, 2.12, 27.09], [5.47, 4.98, 28.77], [2.5, 1.73, 29.09], [2.14, 4.73, 28.59], [4.89, 1.69, 29.01], [2.82, 9.48, 7.33], [0.09, 8.06, 7.33], [4.62, 9.63, 7.0], [1.89, 7.91, 7.01], [5.43, 10.72, 8.64], [2.7, 6.82, 8.64], [2.15, 10.61, 8.75], [4.87, 6.94, 8.75], [2.74, 9.7, 10.42], [0.01, 7.85, 10.42], [4.68, 9.63, 10.37], [1.96, 7.92, 10.37], [0.0, 10.69, 12.05], [2.73, 6.86, 12.05], [2.17, 10.62, 12.05], [4.9, 6.93, 12.05], [2.73, 9.71, 13.72], [0.01, 7.84, 13.72], [4.68, 9.61, 13.72], [1.95, 7.93, 13.72], [0.0, 10.69, 15.4], [2.73, 6.86, 15.4], [2.17, 10.62, 15.4], [4.9, 6.93, 15.4], [2.73, 9.71, 17.07], [0.01, 7.84, 17.07], [4.68, 9.61, 17.07], [1.95, 7.93, 17.07], [0.0, 10.69, 18.74], [2.73, 6.86, 18.74], [2.17, 10.62, 18.74], [4.9, 6.93, 18.74], [2.73, 9.71, 20.41], [0.01, 7.84, 20.41], [4.68, 9.61, 20.41], [1.95, 7.93, 20.41], [0.0, 10.69, 22.08], [2.73, 6.86, 22.08], [2.17, 10.62, 22.08], [4.9, 6.93, 22.08], [2.73, 9.71, 23.75], [0.01, 7.84, 23.75], [4.68, 9.61, 23.75], [1.95, 7.93, 23.75], [5.44, 10.7, 25.46], [2.75, 6.84, 25.38], [2.16, 10.6, 25.46], [4.89, 6.91, 25.35], [2.72, 9.6, 27.08], [0.02, 7.8, 26.98], [4.66, 9.58, 27.08], [1.95, 7.85, 27.05], [5.22, 9.97, 29.09], [2.74, 6.72, 28.77], [2.17, 10.0, 29.01], [4.87, 6.98, 28.59], [4.82, 0.0, 41.01], [0.73, 9.75, 39.85], [2.1, 0.01, 38.49], [0.73, 9.75, 37.14], [4.82, 0.01, 35.85], [0.74, 9.73, 34.55], [4.81, 0.04, 33.2], [0.61, 9.8, 32.01], [4.82, 0.36, 30.45], [4.82, 7.8, 41.01], [0.73, 5.85, 39.85], [2.1, 7.81, 38.49], [0.73, 5.85, 37.14], [4.82, 7.8, 35.85], [0.73, 5.86, 34.49], [4.81, 7.76, 33.16], [0.72, 5.85, 31.81], [4.85, 7.81, 30.55], [4.82, 3.9, 41.01], [0.73, 1.96, 39.85], [2.1, 3.91, 38.49], [0.73, 1.96, 37.14], [4.82, 3.9, 35.85], [0.73, 1.98, 34.54], [4.81, 3.92, 33.09], [0.83, 1.92, 31.98], [4.79, 3.13, 30.35], [2.1, 0.0, 41.01], [3.46, 9.75, 39.85], [4.82, 0.01, 38.49], [3.46, 9.75, 37.14], [2.09, 0.01, 35.85], [3.45, 9.73, 34.54], [2.09, 11.67, 33.2], [3.55, 9.79, 31.98], [2.1, 11.33, 30.44], [2.1, 7.8, 41.01], [3.46, 5.85, 39.85], [4.82, 7.81, 38.49], [3.46, 5.85, 37.14], [2.09, 7.8, 35.85], [3.46, 5.85, 34.49], [2.09, 7.79, 33.09], [3.45, 5.86, 31.81], [2.07, 8.56, 30.35], [2.1, 3.9, 41.01], [3.46, 1.96, 39.85], [4.82, 3.91, 38.49], [3.46, 1.96, 37.14], [2.09, 3.9, 35.85], [3.46, 1.99, 34.55], [2.09, 3.95, 33.16], [3.34, 1.9, 32.01], [2.13, 3.9, 30.55]], "largest_force_eV_per_A": 0.057}, "notes_on_the_results": {"warnings": ["The Fermi level has reached r²SCAN's own conduction band, whose carriers hold it back, so the barriers are less sure. The edges are read just behind the relaxed atoms."]}, "run_times": ["structure search with the learned potential PET-MAD and D3 (166 atoms): 523 s on 16 vCPUs (AMD EPYC).", "r²SCAN+rVV10 potentials and edges of a bulk crystal in our DFT code (8 atoms): 4 s on 16 vCPUs (AMD EPYC).", "HSE06 band edges of a bulk crystal in our DFT code (8 atoms): 22 s on 16 vCPUs (AMD EPYC).", "r²SCAN+rVV10 relaxation of a slab in our DFT code, 5 runs (54 to 166 atoms): 36 to 721 s each on 16 vCPUs (AMD EPYC).", "r²SCAN+rVV10 single point of a slab in our DFT code, 2 runs (166 atoms): 295 to 551 s each on 60 vCPUs (Intel Xeon).", "r²SCAN+rVV10 single point of a slab in our DFT code, 3 runs (54 to 112 atoms): 60 to 146 s each on 16 vCPUs (AMD EPYC, Intel Xeon)."]}